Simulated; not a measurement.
{"material": "Pa-3 MgTe₂(100) on I-42m Cu₂HgSiTe₄(110)", "family": "junctions of semiconductors and insulators", "design": {"substrate": "Cu2HgSiTe4", "film": "MgTe2", "fit": 1}, "method": "One abrupt interface between two stoichiometric slabs in vacuum, at 0 K, with the film strained to the substrate. Indices are on the axes of each space group's standard setting. Each crystal was relaxed beforehand in r²SCAN+rVV10 in VASP. The learned potential PET-MAD ranked its faces and endings, and with D3 chose the arrangement, and but for magnetic metals and some other magnets set the film's thinning and inner displacements and each slab's far face, which DFT holds as they are. r²SCAN+rVV10 in our DFT code (PAW, 480 eV, dipole correction) relaxed up to 6 Å on each side of the interface, and the same atoms of each slab alone, for up to three pairs of endings. The values are those of the pair with the highest work of separation less the cost of its two cuts, which is the potential's less what the bare slabs gain in DFT. Band edges are those of the unstrained bulk crystals in HSE06, plus any spin–orbit shift from r²SCAN in VASP, lined up by the atoms' potentials in each slab's middle, and followed to the interface along any field there.", "check_against_measurements": {"summary": "The valence offsets were compared with published measurements on 103 pairs, whatever face was measured, and the conduction offsets on 40, many of them derived from measured gaps. They were 0.91 and 0.93 eV off (root mean square). Half of the valence offsets were within 0.38 eV, but 19 missed by over 1 eV, and the worst by 3.9 eV. Sorted afterwards, those with a face that is said to be made neutral by a partly filled plane, or with a warning of a field, did no better than predicting no change, and those with a gap of over 6 eV were about 1.2 eV off. The work and the dipole are unchecked. About a fifth of the library was added after this comparison: most of its magnets, ordered alloys and semimetals, every crystal of over 24 atoms, and those with Pr, Nd or a noble gas.", "properties": {"valence offset": {"bar": "missed, with a mean error in a change of 0.92 eV, against a bar of 0.35 and 1.76 for predicting no change", "least_change_taken_as_resolved": "0.95 eV"}, "conduction offset": {"bar": "missed, with a mean error in a change of 0.70 eV, against a bar of 0.35 and 1.42 for predicting no change", "least_change_taken_as_resolved": "0.95 eV"}}}, "known_limit": "Our DFT code often warns that a k-mesh, which is shifted off Γ, lacks the crystal's symmetry. For 107 bulk crystals with that warning, the HSE06 gaps were within 0.1 eV of VASP's. Its effect on the slabs is untested.", "warnings": ["Spin–orbit coupling may close or invert Cu₂HgSiTe₄'s gap, which these edges don't allow for, so they may be out by a few tenths of an eV.", "Nothing tests how far the two crystals would react in time, or whether this interface could be grown. Other faces, endings or oxygen contents can give very different values."], "caution": "Some of these results are doubtful; see the notes after them.", "substrate": {"formula": "Cu2HgSiTe4", "space_group": "I-42m", "lattice_lengths_A": [6.121, 6.121, 11.793], "face": "(110)", "cells_in_the_ending": 1, "outer_planes_before_relaxing": "CuTe, HgSiTe₂ at 2.2 Å (the cut goes through a plane of Cu₂Te₂, and leaves it partly filled, with CuTe)", "on_the_relaxed_bare_face": "each element's outermost atom lies at a depth of 0.0 Å for Te, 0.8 Å for Cu, 2.1 Å for Si and 2.8 Å for Hg", "hse06_gap_eV": 0.69, "r2scan_rvv10_gap_without_spin_orbit_coupling_eV": 0.3, "spin_orbit_coupling_included": true, "bare_ionisation_energy_eV": 5.23, "bare_electron_affinity_eV": 4.53}, "film": {"formula": "MgTe2", "space_group": "Pa-3", "lattice_lengths_A": [7.043, 7.043, 7.043], "face": "(100)", "cells_in_the_ending": 1, "outer_planes_before_relaxing": "Te₂, Mg₂ at 0.8 Å, Te₂ at 1.6 Å", "on_the_relaxed_bare_face": "each element's outermost atom lies at a depth of 0.0 Å for Te and 1.1 Å for Mg", "note": "The lattice lengths are the unstrained crystal's, and the bare levels the strained film's.", "hse06_gap_eV": 1.74, "r2scan_rvv10_gap_without_spin_orbit_coupling_eV": 1.33, "spin_orbit_coupling_included": true, "bare_ionisation_energy_eV": 5.52, "bare_electron_affinity_eV": 3.78}, "fit": "3 cells of MgTe₂(100) on 3 of Cu₂HgSiTe₄(110), with [010] along [1-11], in 153.1 Å² and 270 atoms; the film is strained by +4.4% and −1.5% in the plane and −0.8% along its normal", "values": {"valence_offset_eV": -0.4, "conduction_offset_eV": 0.65, "work_of_separation_J_per_m2": 0.38, "shortest_distance_across_A": 2.49, "interface_dipole_eV": -0.11, "alignment": "straddling (type I), with the lower conduction edge in Cu₂HgSiTe₄ and the higher valence edge in Cu₂HgSiTe₄"}, "standard_errors": {}, "definitions": {"valence_offset_eV": "The film's valence edge less the substrate's.", "conduction_offset_eV": "The film's conduction edge less the substrate's.", "work_of_separation_J_per_m2": "The energy to part the interface into two relaxed slabs, with the film still strained.", "shortest_distance_across_A": "The shortest distance between an atom of the substrate and one of the film.", "interface_dipole_eV": "How far joining raises the film's levels against the substrate's, from where a common vacuum level puts them."}, "search": ["the learned potential PET-MAD, with D3's dispersion, relaxed 32 placings, and has a work of separation of 0.35 J/m² for this one", "Cu₂HgSiTe₄ ends, before relaxing and in one cell of its face, in CuTe, HgSiTe₂ at 2.2 Å (the cut goes through a plane of Cu₂Te₂, and leaves it partly filled, with CuTe)", "MgTe₂ ends, before relaxing and in one cell of its face, in Te₂, Mg₂ at 0.8 Å, Te₂ at 1.6 Å"], "other_endings": [], "bonding": "shortest distance across 2.49 Å (Te–Cu, the film's atom first); contacts within 1.17 times their covalent radii and 0.7 Å of both atoms' shortest: Te–Cu 2.0 per nm² at 2.49–2.57 Å, Mg–Te 0.7 per nm² at 2.90 Å", "structure": {"cell_A": [[7.315, 0.0, 0.0], [0.738, 20.936, 0.0], [0.0, 0.0, 64.0]], "symbols": "Cu Te Hg Si Te Te Te Cu Cu Te Hg Si Te Te Te Cu Cu Te Hg Si Te Te Te Cu Cu Te Hg Si Te Te Te Cu Cu Te Hg Si Te Te Te Cu Cu Te Hg Si Te Te Te Cu Cu Te Hg Si Te Te Te Cu Cu Te Hg Si Te Te Te Cu Cu Te Hg Si Te Te Te Cu Cu Te Hg Si Te Te Te Cu Cu Te Hg Si Te Te Te Cu Cu Te Hg Si Te Te Te Cu Cu Te Hg Si Te Te Te Cu Cu Te Hg Si Te Te Te Cu Cu Te Hg Si Te Te Te Cu Cu Te Hg Si Te Te Te Cu Cu Te Hg Si Te Te Te Cu Cu Te Hg Si Te Te Te Cu Te Te Mg Mg Te Te Te Te Mg Mg Te Te Te Te Mg Mg Te Te Te Te Mg Mg Te Te Te Te Mg Mg Te Te Te Te Mg Mg Te Te Te Te Mg Mg Te Te Te Te Mg Mg Te Te Te Te Mg Mg Te Te Te Te Mg Mg Te Te Te Te Mg Mg Te Te Te Te Mg Mg Te Te Te Te Mg Mg Te Te Te Te Mg Mg Te Te Te Te Mg Mg Te Te Te Te Mg Mg Te Te Te Te Mg Mg Te Te Te Te Mg Mg Te Te Te Te Mg Mg Te Te Te Te Mg Mg Te Te Te Te Mg Mg Te Te", "substrate_atoms": 144, "positions_from_the_learned_potential_A": [[4.27, 0.5, 7.65], [6.48, 0.96, 6.79], [3.09, 3.5, 9.58], [7.29, 0.02, 8.92], [2.43, 0.74, 9.21], [5.5, 4.48, 8.76], [6.08, 0.94, 11.0], [6.08, 3.53, 11.09], [4.48, 20.91, 11.27], [1.23, 4.42, 11.43], [0.0, 0.0, 13.38], [2.56, 3.49, 13.38], [5.02, 4.14, 13.38], [2.68, 0.95, 13.38], [1.27, 4.43, 15.37], [3.66, 0.0, 15.55], [6.22, 3.49, 15.55], [6.03, 0.95, 15.73], [2.56, 3.49, 17.71], [0.0, 0.0, 17.71], [2.46, 0.65, 17.71], [5.24, 4.43, 17.71], [6.03, 0.95, 19.69], [6.22, 3.49, 19.88], [1.47, 6.98, 19.88], [1.27, 4.43, 20.06], [0.0, 0.0, 22.04], [2.56, 3.49, 22.04], [5.02, 4.14, 22.04], [2.68, 0.95, 22.04], [1.27, 4.43, 24.02], [3.66, 0.0, 24.2], [6.22, 3.49, 24.2], [6.03, 0.95, 24.39], [2.56, 3.49, 26.37], [0.0, 0.0, 26.37], [2.46, 0.65, 26.37], [5.24, 4.43, 26.37], [6.06, 0.93, 28.35], [6.42, 3.49, 28.46], [3.57, 0.09, 28.67], [1.49, 4.46, 28.72], [1.37, 20.9, 30.21], [2.94, 3.63, 30.68], [5.51, 3.9, 30.81], [3.02, 1.09, 31.01], [2.28, 5.32, 32.36], [7.05, 5.67, 32.07], [2.08, 7.48, 7.65], [4.29, 7.94, 6.79], [0.9, 10.48, 9.58], [5.09, 7.0, 8.92], [7.55, 7.72, 9.21], [3.3, 11.46, 8.76], [3.89, 7.92, 11.0], [3.89, 10.51, 11.09], [1.55, 6.95, 11.27], [6.35, 11.4, 11.43], [5.12, 6.98, 13.38], [7.68, 10.47, 13.38], [2.83, 11.12, 13.38], [0.48, 7.92, 13.38], [6.4, 11.41, 15.37], [1.47, 6.98, 15.55], [4.03, 10.47, 15.55], [3.83, 7.92, 15.73], [7.68, 10.47, 17.71], [5.12, 6.98, 17.71], [0.27, 7.63, 17.71], [3.04, 11.41, 17.71], [3.83, 7.92, 19.69], [4.03, 10.47, 19.88], [6.59, 13.96, 19.88], [6.4, 11.41, 20.06], [5.12, 6.98, 22.04], [7.68, 10.47, 22.04], [2.83, 11.12, 22.04], [0.48, 7.92, 22.04], [6.4, 11.41, 24.02], [1.47, 6.98, 24.2], [4.03, 10.47, 24.2], [3.83, 7.92, 24.39], [7.68, 10.47, 26.37], [5.12, 6.98, 26.37], [0.27, 7.63, 26.37], [3.04, 11.41, 26.37], [3.84, 7.93, 28.39], [3.76, 10.52, 28.66], [1.42, 7.02, 28.58], [6.15, 11.45, 28.62], [5.53, 6.74, 30.22], [7.23, 10.45, 30.66], [2.32, 11.38, 30.65], [0.7, 8.04, 30.83], [5.67, 10.81, 32.6], [3.3, 9.96, 32.44], [7.2, 14.46, 7.65], [2.1, 14.92, 6.79], [6.02, 17.46, 9.58], [2.9, 13.98, 8.92], [5.36, 14.7, 9.21], [1.11, 18.43, 8.76], [1.7, 14.9, 11.0], [1.7, 17.49, 11.09], [6.67, 13.93, 11.27], [4.16, 18.38, 11.43], [2.93, 13.96, 13.38], [5.49, 17.45, 13.38], [0.64, 18.1, 13.38], [5.61, 14.9, 13.38], [4.2, 18.39, 15.37], [6.59, 13.96, 15.55], [1.83, 17.45, 15.55], [1.64, 14.9, 15.73], [5.49, 17.45, 17.71], [2.93, 13.96, 17.71], [5.39, 14.61, 17.71], [0.85, 18.39, 17.71], [1.64, 14.9, 19.69], [1.83, 17.45, 19.88], [4.4, 20.94, 19.88], [4.2, 18.39, 20.06], [2.93, 13.96, 22.04], [5.49, 17.45, 22.04], [0.64, 18.1, 22.04], [5.61, 14.9, 22.04], [4.2, 18.39, 24.02], [6.59, 13.96, 24.2], [1.83, 17.45, 24.2], [1.64, 14.9, 24.39], [5.49, 17.45, 26.37], [2.93, 13.96, 26.37], [5.39, 14.61, 26.37], [0.85, 18.39, 26.37], [1.58, 14.9, 28.31], [1.95, 17.44, 28.49], [6.42, 14.02, 28.69], [4.31, 18.43, 28.69], [3.39, 14.07, 30.26], [5.6, 17.54, 30.71], [0.81, 18.12, 30.68], [5.84, 15.0, 31.01], [4.57, 18.67, 32.62], [2.33, 17.5, 32.58], [3.53, 4.06, 57.21], [5.6, 7.57, 57.15], [6.4, 10.17, 56.14], [2.96, 6.66, 56.1], [2.06, 9.42, 55.69], [7.25, 5.89, 55.68], [3.63, 5.79, 53.51], [5.7, 9.32, 53.56], [6.48, 6.61, 52.86], [2.85, 10.09, 52.87], [1.96, 7.43, 52.06], [7.15, 3.91, 52.04], [3.49, 3.91, 50.13], [5.62, 7.43, 50.12], [6.55, 10.12, 49.34], [2.77, 6.63, 49.34], [2.06, 9.35, 48.54], [7.24, 5.82, 48.56], [3.59, 5.83, 46.62], [5.72, 9.35, 46.64], [6.43, 6.63, 45.84], [2.9, 10.11, 45.84], [1.96, 7.43, 45.07], [7.15, 3.91, 45.05], [3.49, 3.91, 43.14], [5.62, 7.43, 43.13], [6.55, 10.12, 42.35], [2.77, 6.63, 42.35], [2.06, 9.35, 41.55], [7.24, 5.82, 41.57], [3.59, 5.83, 39.63], [5.72, 9.35, 39.65], [6.37, 6.66, 38.84], [2.89, 10.11, 38.84], [1.92, 7.41, 38.09], [7.17, 3.94, 38.14], [3.47, 3.77, 36.08], [5.52, 7.41, 36.08], [6.63, 10.11, 35.23], [2.72, 6.48, 35.45], [2.12, 9.2, 34.5], [7.18, 5.72, 34.63], [4.02, 18.02, 57.21], [5.35, 0.59, 57.15], [6.15, 3.2, 56.14], [3.46, 20.62, 56.1], [1.82, 2.44, 55.69], [7.74, 19.85, 55.68], [4.12, 19.74, 53.51], [5.45, 2.34, 53.56], [6.98, 20.56, 52.86], [2.6, 3.11, 52.87], [1.71, 0.45, 52.06], [7.64, 17.87, 52.04], [3.98, 17.87, 50.13], [5.37, 0.45, 50.12], [6.31, 3.14, 49.34], [3.26, 20.59, 49.34], [1.82, 2.37, 48.54], [7.74, 19.78, 48.56], [4.08, 19.78, 46.62], [5.48, 2.37, 46.64], [6.92, 20.58, 45.84], [2.66, 3.14, 45.84], [1.71, 0.45, 45.07], [7.64, 17.87, 45.05], [3.98, 17.87, 43.14], [5.37, 0.45, 43.13], [6.31, 3.14, 42.35], [3.26, 20.59, 42.35], [1.82, 2.37, 41.55], [7.74, 19.78, 41.57], [4.08, 19.78, 39.63], [5.48, 2.37, 39.65], [6.88, 20.6, 38.83], [2.7, 3.16, 38.86], [1.68, 0.48, 38.18], [7.64, 17.89, 38.09], [3.93, 17.79, 36.21], [5.38, 0.37, 35.99], [6.44, 3.04, 35.58], [3.14, 20.53, 35.62], [1.75, 2.16, 34.6], [7.85, 19.72, 34.48], [3.77, 11.04, 57.21], [5.85, 14.55, 57.15], [6.65, 17.15, 56.14], [3.21, 13.64, 56.1], [2.31, 16.4, 55.69], [7.5, 12.87, 55.68], [3.87, 12.77, 53.51], [5.94, 16.3, 53.56], [6.73, 13.59, 52.86], [3.09, 17.07, 52.87], [2.2, 14.41, 52.06], [7.39, 10.89, 52.04], [3.73, 10.89, 50.13], [5.86, 14.41, 50.12], [6.8, 17.1, 49.34], [3.02, 13.61, 49.34], [2.31, 16.33, 48.54], [7.49, 12.8, 48.56], [3.83, 12.81, 46.62], [5.97, 16.33, 46.64], [6.68, 13.61, 45.84], [3.15, 17.09, 45.84], [2.2, 14.41, 45.07], [7.39, 10.89, 45.05], [3.73, 10.89, 43.14], [5.86, 14.41, 43.13], [6.8, 17.1, 42.35], [3.02, 13.61, 42.35], [2.31, 16.33, 41.55], [7.49, 12.8, 41.57], [3.83, 12.81, 39.63], [5.97, 16.33, 39.65], [6.64, 13.6, 38.82], [3.17, 17.12, 38.9], [2.17, 14.46, 38.21], [7.35, 10.88, 37.97], [3.78, 10.78, 36.12], [5.95, 14.43, 35.99], [6.77, 17.21, 35.47], [3.08, 13.57, 35.71], [2.19, 16.15, 34.69], [0.5, 12.88, 34.65]], "relaxed_positions_A": [[4.27, 0.5, 7.65], [6.48, 0.96, 6.79], [3.09, 3.5, 9.58], [7.29, 0.02, 8.92], [2.43, 0.74, 9.21], [5.5, 4.48, 8.76], [6.08, 0.94, 11.0], [6.08, 3.53, 11.09], [4.48, 20.91, 11.27], [1.23, 4.42, 11.43], [0.0, 0.0, 13.38], [2.56, 3.49, 13.38], [5.02, 4.14, 13.38], [2.68, 0.95, 13.38], [1.27, 4.43, 15.37], [3.66, 0.0, 15.55], [6.22, 3.49, 15.55], [6.03, 0.95, 15.73], [2.56, 3.49, 17.71], [0.0, 0.0, 17.71], [2.46, 0.65, 17.71], [5.24, 4.43, 17.71], [6.03, 0.95, 19.69], [6.22, 3.49, 19.88], [1.47, 6.98, 19.88], [1.27, 4.43, 20.06], [0.0, 0.0, 22.04], [2.56, 3.49, 22.04], [5.02, 4.14, 22.04], [2.68, 0.95, 22.04], [1.27, 4.43, 24.02], [3.66, 0.0, 24.2], [6.22, 3.49, 24.2], [6.03, 0.95, 24.39], [2.56, 3.49, 26.37], [0.0, 0.0, 26.37], [2.46, 0.65, 26.37], [5.24, 4.43, 26.37], [6.04, 0.94, 28.34], [6.39, 3.48, 28.46], [3.57, 0.08, 28.65], [1.47, 4.44, 28.7], [1.3, 20.91, 30.24], [2.97, 3.63, 30.62], [5.54, 3.91, 30.82], [2.97, 1.08, 30.96], [2.26, 5.26, 32.34], [7.05, 5.79, 32.03], [2.08, 7.48, 7.65], [4.29, 7.94, 6.79], [0.9, 10.48, 9.58], [5.09, 7.0, 8.92], [7.55, 7.72, 9.21], [3.3, 11.46, 8.76], [3.89, 7.92, 11.0], [3.89, 10.51, 11.09], [1.55, 6.95, 11.27], [6.35, 11.4, 11.43], [5.12, 6.98, 13.38], [7.68, 10.47, 13.38], [2.83, 11.12, 13.38], [0.48, 7.92, 13.38], [6.4, 11.41, 15.37], [1.47, 6.98, 15.55], [4.03, 10.47, 15.55], [3.83, 7.92, 15.73], [7.68, 10.47, 17.71], [5.12, 6.98, 17.71], [0.27, 7.63, 17.71], [3.04, 11.41, 17.71], [3.83, 7.92, 19.69], [4.03, 10.47, 19.88], [6.59, 13.96, 19.88], [6.4, 11.41, 20.06], [5.12, 6.98, 22.04], [7.68, 10.47, 22.04], [2.83, 11.12, 22.04], [0.48, 7.92, 22.04], [6.4, 11.41, 24.02], [1.47, 6.98, 24.2], [4.03, 10.47, 24.2], [3.83, 7.92, 24.39], [7.68, 10.47, 26.37], [5.12, 6.98, 26.37], [0.27, 7.63, 26.37], [3.04, 11.41, 26.37], [3.83, 7.94, 28.38], [3.78, 10.53, 28.64], [1.45, 6.99, 28.54], [6.17, 11.45, 28.63], [5.41, 6.79, 30.31], [7.23, 10.38, 30.64], [2.35, 11.31, 30.64], [0.75, 7.96, 30.78], [5.68, 10.67, 32.58], [3.3, 9.87, 32.42], [7.2, 14.46, 7.65], [2.1, 14.92, 6.79], [6.02, 17.46, 9.58], [2.9, 13.98, 8.92], [5.36, 14.7, 9.21], [1.11, 18.43, 8.76], [1.7, 14.9, 11.0], [1.7, 17.49, 11.09], [6.67, 13.93, 11.27], [4.16, 18.38, 11.43], [2.93, 13.96, 13.38], [5.49, 17.45, 13.38], [0.64, 18.1, 13.38], [5.61, 14.9, 13.38], [4.2, 18.39, 15.37], [6.59, 13.96, 15.55], [1.83, 17.45, 15.55], [1.64, 14.9, 15.73], [5.49, 17.45, 17.71], [2.93, 13.96, 17.71], [5.39, 14.61, 17.71], [0.85, 18.39, 17.71], [1.64, 14.9, 19.69], [1.83, 17.45, 19.88], [4.4, 20.94, 19.88], [4.2, 18.39, 20.06], [2.93, 13.96, 22.04], [5.49, 17.45, 22.04], [0.64, 18.1, 22.04], [5.61, 14.9, 22.04], [4.2, 18.39, 24.02], [6.59, 13.96, 24.2], [1.83, 17.45, 24.2], [1.64, 14.9, 24.39], [5.49, 17.45, 26.37], [2.93, 13.96, 26.37], [5.39, 14.61, 26.37], [0.85, 18.39, 26.37], [1.57, 14.91, 28.31], [1.91, 17.44, 28.5], [6.44, 14.02, 28.67], [4.28, 18.42, 28.67], [3.32, 14.0, 30.3], [5.57, 17.55, 30.69], [0.79, 18.13, 30.68], [5.77, 14.99, 30.97], [4.54, 18.7, 32.58], [2.3, 17.52, 32.58], [3.51, 4.08, 57.26], [5.58, 7.59, 57.2], [6.38, 10.19, 56.19], [2.94, 6.68, 56.15], [2.04, 9.44, 55.75], [7.23, 5.91, 55.73], [3.6, 5.8, 53.56], [5.68, 9.34, 53.62], [6.46, 6.62, 52.92], [2.83, 10.1, 52.92], [1.94, 7.45, 52.11], [7.13, 3.93, 52.09], [3.46, 3.93, 50.19], [5.59, 7.45, 50.17], [6.53, 10.13, 49.4], [2.75, 6.65, 49.39], [2.04, 9.36, 48.59], [7.22, 5.84, 48.61], [3.57, 5.84, 46.67], [5.7, 9.36, 46.69], [6.41, 6.64, 45.89], [2.88, 10.13, 45.89], [1.94, 7.45, 45.12], [7.13, 3.93, 45.1], [3.46, 3.93, 43.2], [5.59, 7.45, 43.18], [6.53, 10.13, 42.41], [2.75, 6.65, 42.4], [2.04, 9.36, 41.61], [7.22, 5.84, 41.62], [3.57, 5.84, 39.68], [5.7, 9.36, 39.7], [6.36, 6.67, 38.87], [2.88, 10.13, 38.88], [1.9, 7.42, 38.14], [7.15, 3.95, 38.17], [3.44, 3.78, 36.11], [5.5, 7.42, 36.12], [6.62, 10.09, 35.26], [2.66, 6.49, 35.49], [2.11, 9.2, 34.5], [7.11, 5.74, 34.6], [4.0, 18.03, 57.26], [5.33, 0.61, 57.2], [6.13, 3.21, 56.19], [3.44, 20.64, 56.15], [1.8, 2.46, 55.75], [7.72, 19.87, 55.73], [4.1, 19.76, 53.56], [5.43, 2.36, 53.62], [6.96, 20.58, 52.92], [2.58, 3.13, 52.92], [1.69, 0.47, 52.11], [7.62, 17.88, 52.09], [3.96, 17.88, 50.19], [5.35, 0.47, 50.17], [6.29, 3.16, 49.4], [3.24, 20.61, 49.39], [1.8, 2.39, 48.59], [7.72, 19.8, 48.61], [4.06, 19.8, 46.67], [5.46, 2.38, 46.69], [6.9, 20.6, 45.89], [2.64, 3.15, 45.89], [1.69, 0.47, 45.12], [7.62, 17.88, 45.1], [3.96, 17.88, 43.2], [5.35, 0.47, 43.18], [6.29, 3.16, 42.41], [3.24, 20.61, 42.4], [1.8, 2.39, 41.61], [7.72, 19.8, 41.62], [4.06, 19.8, 39.68], [5.46, 2.38, 39.7], [6.87, 20.61, 38.86], [2.67, 3.17, 38.89], [1.66, 0.48, 38.2], [7.63, 17.9, 38.15], [3.93, 17.8, 36.21], [5.38, 0.37, 36.01], [6.44, 3.03, 35.59], [3.1, 20.52, 35.63], [1.76, 2.16, 34.6], [7.81, 19.7, 34.48], [3.75, 11.05, 57.26], [5.83, 14.57, 57.2], [6.63, 17.17, 56.19], [3.19, 13.66, 56.15], [2.29, 16.42, 55.75], [7.48, 12.89, 55.73], [3.85, 12.78, 53.56], [5.92, 16.32, 53.62], [6.71, 13.6, 52.92], [3.07, 17.08, 52.92], [2.18, 14.42, 52.11], [7.37, 10.9, 52.09], [3.71, 10.91, 50.19], [5.84, 14.43, 50.17], [6.78, 17.11, 49.4], [3.0, 13.63, 49.39], [2.29, 16.34, 48.59], [7.47, 12.82, 48.61], [3.81, 12.82, 46.67], [5.95, 16.34, 46.69], [6.66, 13.62, 45.89], [3.13, 17.11, 45.89], [2.18, 14.42, 45.12], [7.37, 10.9, 45.1], [3.71, 10.91, 43.2], [5.84, 14.43, 43.18], [6.78, 17.11, 42.41], [3.0, 13.63, 42.4], [2.29, 16.34, 41.61], [7.47, 12.82, 41.62], [3.81, 12.82, 39.68], [5.95, 16.34, 39.7], [6.63, 13.62, 38.85], [3.15, 17.13, 38.93], [2.16, 14.47, 38.22], [7.34, 10.88, 38.01], [3.77, 10.79, 36.12], [5.93, 14.44, 36.03], [6.8, 17.19, 35.51], [3.02, 13.55, 35.71], [2.21, 16.16, 34.68], [0.43, 12.84, 34.69]], "largest_force_eV_per_A": 0.017}, "notes_on_the_results": {"warnings": ["Cu₂HgSiTe₄'s bare levels, and so the dipole, are those of its partly filled plane, and may be far from a real surface's. So may the line-up, where the crystals hardly bond.", "The joined cell has rearranged, moving an atom of Cu in Cu₂HgSiTe₄ by 2.6 Å, and another search could end elsewhere."]}, "run_times": ["structure search with the learned potential PET-MAD and D3 (270 atoms): 539 s on 16 vCPUs (AMD EPYC).", "r²SCAN+rVV10 potentials and edges of a bulk crystal in our DFT code, 2 runs (8 to 12 atoms): 6 to 10 s each on 16 vCPUs (AMD EPYC).", "HSE06 band edges of a bulk crystal in our DFT code, 2 runs (8 to 12 atoms): 18 to 24 s each on 16 vCPUs (AMD EPYC).", "r²SCAN+rVV10 relaxation of a slab in our DFT code (270 atoms): 1,053 s on 60 vCPUs (AMD EPYC).", "r²SCAN+rVV10 single point of a slab in our DFT code (270 atoms): 494 s on 60 vCPUs (AMD EPYC).", "r²SCAN+rVV10 relaxation of a slab in our DFT code, 2 runs (126 to 144 atoms): 314 to 422 s each on 16 vCPUs (AMD EPYC, Intel Xeon).", "r²SCAN+rVV10 single point of a slab in our DFT code, 2 runs (126 to 144 atoms): 198 to 318 s each on 16 vCPUs (AMD EPYC).", "r²SCAN+rVV10 relaxation of a slab in our DFT code, with no result as it stopped with an error, 2 runs: 218 to 321 s each on 16 vCPUs (AMD EPYC)."]}